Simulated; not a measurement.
{"series": "Adsorption of the chlorosilanes on amorphous HfO₂ with 6.7 OH per nm², beyond DFT", "what_changes": "the number of Cl", "about": "These values are gathered from the members' own records, and the series may have further members that aren't given here. A pair of members is compared in the methods that have both. The methods disagree on it if two put it in opposite orders, each by more than any stated margin, and it's otherwise too close to tell if one is within that margin. Signs are counted likewise. A percentage is null where the mean size is within the margin. Agreement between methods doesn't show that they're right.", "quantities": [{"quantity": "adsorption energy, in eV", "methods_and_checks": ["Plane-wave PAW DFT, with one adsorbate in a periodic slab's cell. A learned potential proposed the poses, r²SCAN+rVV10 relaxed the best, and the other functionals took its lowest structure, which they relaxed again on metals and left as it was elsewhere, so another form may be lower in them. Each value is for the lowest structure found in which the adsorbate stays whole, counted from the clean slab and the free adsorbate, and is negative for binding. A member that reacted in every start, or in effect in its lowest structure, is missing. Reactions weren't searched for and no barrier was calculated, so a member with no remark on a lower product may be only metastable too. Members can also differ in their cell, as each one's coverage shows, and unlike surfaces in their slab's thickness and in how fully they're ended. The methods beyond DFT are single points on r²SCAN+rVV10's structures. The RPA takes the whole slab and PBEsol's orbitals, and rSE adds renormalised single excitations. A CCSD(T)-corrected value is RPA+rSE's on the slab, or failing that r²SCAN+rVV10's, plus CCSD(T)'s difference from it on a capped cluster."], "members": [{"member": "SiH4", "note": "0.8 per nm²; H partly bonded to the surface's Hf at 2.63 Å, reaching below the outermost atoms; in r²SCAN+rVV10 its class is unchecked against measurements; in RPA+rSE its class is unchecked against measurements", "RPA+rSE": -0.41, "RPA": -0.26, "r²SCAN+rVV10": -0.4, "rev-vdW-DF2": -0.33, "RPBE-D3": -0.39, "HSE06-D3": -0.51, "ωB97M-V": -0.45}, {"member": "SiCl4", "note": "0.8 per nm²; Cl bonded to the surface's Hf at 2.67 Å, hydrogen-bonded; the search also met a lower product of a reaction, at -2.05 eV in r²SCAN+rVV10; in r²SCAN+rVV10 its class is unchecked against measurements; in RPA+rSE its class is unchecked against measurements", "RPA+rSE": -1.38, "RPA": -1.14, "r²SCAN+rVV10": -1.48, "rev-vdW-DF2": -1.16, "RPBE-D3": -0.89, "HSE06-D3": -1.66, "ωB97M-V": -1.53}], "agreement": {"margin": 0.05, "all methods": {"on_each_member's_sign": {"agree": 2, "disagree": 0}, "on_each_pair's_order": {"agree": 1, "disagree": 0}}, "RPA against RPA+rSE": {"on_each_member's_sign": {"agree": 2, "disagree": 0}, "on_each_pair's_order": {"agree": 1, "disagree": 0}, "mean_difference": 0.195, "mean_absolute_difference_as_percent_of_the_mean_size": 21.8, "mean_absolute_difference_in_changes_between_members_as_percent_of_their_mean_size": 9.3}, "r²SCAN+rVV10 against RPA+rSE": {"on_each_member's_sign": {"agree": 2, "disagree": 0}, "on_each_pair's_order": {"agree": 1, "disagree": 0}, "mean_difference": -0.045, "mean_absolute_difference_as_percent_of_the_mean_size": 6.1, "mean_absolute_difference_in_changes_between_members_as_percent_of_their_mean_size": 11.3}, "rev-vdW-DF2 against RPA+rSE": {"on_each_member's_sign": {"agree": 2, "disagree": 0}, "on_each_pair's_order": {"agree": 1, "disagree": 0}, "mean_difference": 0.15, "mean_absolute_difference_as_percent_of_the_mean_size": 16.8, "mean_absolute_difference_in_changes_between_members_as_percent_of_their_mean_size": 14.4}, "RPBE-D3 against RPA+rSE": {"on_each_member's_sign": {"agree": 2, "disagree": 0}, "on_each_pair's_order": {"agree": 1, "disagree": 0}, "mean_difference": 0.255, "mean_absolute_difference_as_percent_of_the_mean_size": 28.5, "mean_absolute_difference_in_changes_between_members_as_percent_of_their_mean_size": 48.5}, "HSE06-D3 against RPA+rSE": {"on_each_member's_sign": {"agree": 2, "disagree": 0}, "on_each_pair's_order": {"agree": 1, "disagree": 0}, "mean_difference": -0.19, "mean_absolute_difference_as_percent_of_the_mean_size": 21.2, "mean_absolute_difference_in_changes_between_members_as_percent_of_their_mean_size": 18.6}, "ωB97M-V against RPA+rSE": {"on_each_member's_sign": {"agree": 2, "disagree": 0}, "on_each_pair's_order": {"agree": 1, "disagree": 0}, "mean_difference": -0.095, "mean_absolute_difference_as_percent_of_the_mean_size": 10.6, "mean_absolute_difference_in_changes_between_members_as_percent_of_their_mean_size": 11.3}}}]}